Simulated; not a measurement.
{"series": "Ordered monolayers: R = octyl; bare ZrN(100); 3.18 molecules per nm²", "what_changes": "the head", "about": "These values are gathered from the members' own records, and the series may have further members that aren't given here. A pair of members is compared in the methods that have both. The methods disagree on it if two put it in opposite orders, each by more than any stated margin, and it's otherwise too close to tell if one is within that margin. Signs are counted likewise. A percentage is null where the mean size is within the margin. Agreement between methods doesn't show that they're right.", "quantities": [{"quantity": "the energy of the equation, per molecule, in eV", "methods_and_checks": ["Plane-wave PAW DFT in VASP 6.6.1, at 0 K with no vibrations. rev-vdW-DF2 relaxed the structures, and r²SCAN+rVV10, optB88-vdW and BEEF-vdW are single points on those. This slab is thin: with four more planes, one layer's change of work function went from 0.13 to 0.28 eV, and the energy moved by at most 0.05 eV (4%). These calculations missed our marks against measured monolayers, as their changes of work function are off by 69 to 87%, mostly too negative, and their energies are unchecked. A second, harder search of 55 random layers found a packing over 0.1 eV lower for 3 of them, by up to 0.3 eV (16%). It moved their changes of work function, which depend strongly on the packing, by about 0.14 eV (12%) on average, and by up to 1.6 eV."], "members": [{"member": "R–COOH → RCOO* + ½ H₂", "rev-vdW-DF2": -3.47, "r²SCAN+rVV10": -3.72, "optB88-vdW": -3.9, "BEEF-vdW": -3.33}, {"member": "R–NH₂ → RNH₂*", "rev-vdW-DF2": -1.59, "r²SCAN+rVV10": -1.69, "optB88-vdW": -1.89, "BEEF-vdW": -1.22}, {"member": "R–PO(OH)₂ → RPO₃H* + ½ H₂", "rev-vdW-DF2": -4.45, "r²SCAN+rVV10": -4.77, "optB88-vdW": -4.93, "BEEF-vdW": -4.07}, {"member": "R–SH → RS* + ½ H₂", "rev-vdW-DF2": -2.46, "r²SCAN+rVV10": -2.68, "optB88-vdW": -2.82, "BEEF-vdW": -2.13}], "agreement": {"margin": 0.1, "all methods": {"on_each_member's_sign": {"agree": 4, "disagree": 0}, "on_each_pair's_order": {"agree": 6, "disagree": 0}}, "r²SCAN+rVV10 against rev-vdW-DF2": {"on_each_member's_sign": {"agree": 4, "disagree": 0}, "on_each_pair's_order": {"agree": 6, "disagree": 0}, "mean_difference": -0.222, "mean_absolute_difference_as_percent_of_the_mean_size": 7.4, "mean_absolute_difference_in_changes_between_members_as_percent_of_their_mean_size": 7.2}, "optB88-vdW against rev-vdW-DF2": {"on_each_member's_sign": {"agree": 4, "disagree": 0}, "on_each_pair's_order": {"agree": 6, "disagree": 0}, "mean_difference": -0.392, "mean_absolute_difference_as_percent_of_the_mean_size": 13.1, "mean_absolute_difference_in_changes_between_members_as_percent_of_their_mean_size": 6.4}, "BEEF-vdW against rev-vdW-DF2": {"on_each_member's_sign": {"agree": 4, "disagree": 0}, "on_each_pair's_order": {"agree": 6, "disagree": 0}, "mean_difference": 0.305, "mean_absolute_difference_as_percent_of_the_mean_size": 10.2, "mean_absolute_difference_in_changes_between_members_as_percent_of_their_mean_size": 7.9}}}, {"quantity": "the change of work function, in eV"}]}